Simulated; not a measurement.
{"formula": "SrY3Ir8", "space_group": "R3m", "property": "plasma frequency and Fermi velocity", "method": {"name": "r²SCAN", "program": "The DFT code and BoltzTraP2 26.3.1", "known_error": "In our tests on 28 metals, its plasma frequencies missed the measured ones by 13% in the median and were mostly too high, most of all in the magnets Fe and FeSn, at 1.7 and 2.6 times the measured."}, "notes": ["BoltzTraP2 interpolated the bands from 663 irreducible k-points. The sums over the Fermi surface are at 300 K, without spin–orbit coupling. The plasma frequency is Drude's, unscreened. All electrons are taken to have one mean free path λ, which isn't calculated. Correlations that make electrons heavier are left out."], "structure": {"cell": {"a": 5.357, "c": 26.255}, "sites": [["Sr", "3a", 0, 0, 0], ["Y", "3a", 0, 0, 0.1244], ["Y", "3a", 0, 0, 0.5007], ["Y", "3a", 0, 0, 0.6264], ["Ir", "3a", 0, 0, 0.3129], ["Ir", "3a", 0, 0, 0.813], ["Ir", "9b", 0.1657, 0.8343, 0.3979], ["Ir", "9b", 0.1679, 0.8321, 0.8947]], "relaxed_in": "r²SCAN", "starting_structure": "a guess, made by putting other elements into a known structure and scaling its cell"}, "values": {"plasma_frequency_eV": 2.9, "rms_fermi_velocity_1e5_m_per_s": 2.87, "resistivity_times_mean_free_path_1e-16_ohm_m2": 18.1, "lowest_plasma_frequency_eV": 2.73, "highest_plasma_frequency_eV": 2.98, "resistivity_times_mean_free_path_along_best_axis_1e-16_ohm_m2": 17.2, "resistivity_times_mean_free_path_along_worst_axis_1e-16_ohm_m2": 20.2}, "ground_state": {"method": "r²SCAN", "program": "dft", "energy_above_hull_meV_per_atom": 17, "magnetic_order": "none"}, "notes_on_the_results": {"notes": ["The plasma frequency is 2.98 eV in the ab plane and 2.73 along c, with a root mean square of 2.90. On their own k-mesh, these sums have 0.71 states per eV and atom at the Fermi level.", "The resistivity times λ is 17.2 × 10⁻¹⁶ Ω m² in the ab plane and 20.2 along c, with a harmonic mean of 18.1."]}, "run_times": {"this_property": ["r²SCAN single point with band energies (12 atoms, 242 k-points, bands at 48 k-points): 33 s on 4 vCPUs (AMD EPYC).", "r²SCAN single point with band energies, 6 runs (12 atoms, 242 k-points): from 14 s (bands at 98 k-points) to 56 s (bands at 663 k-points) on 16 vCPUs (AMD EPYC), summing to 3.9 min.", "BoltzTraP2, band interpolation and Boltzmann transport, 4 runs (12 atoms, 7 bands): from 3 s (48 irreducible k-points) to 9 s (663 irreducible k-points) on 4 vCPUs (AMD EPYC), summing to 21 s.", "Together these used 66 vCPU-minutes."]}}